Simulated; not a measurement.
{"subject": "Diffusion of the Sc vacancy along the coincidence interface of Al3Sc(111) with N-terminated TiN(111)", "series": ["Vacancies, alone or with a guest, diffusing along the coincidence interface of Al3Sc(111) with N-terminated TiN(111), in which the moving element changes", "Diffusion of the Sc vacancy along interfaces of Al3Sc (L12), in which the liner or cap changes"], "method": "Plane-wave PAW r²SCAN, at a cutoff of 510 eV, with no spin–orbit coupling, zero-point energy, tunnelling or entropy. The periodic cell has 156 sites and one defect, 10.0 Å from its images. Its size is fixed, as are the atoms at its second interface, 13.0 Å away through the Al3Sc and 8.8 Å on the other side. The perfect crystal's cell has 108 sites, and meshes that are about as dense. A learned potential proposed the defect's forms and the hops between them, some of several atoms at once, from 4.5 Å into the Al3Sc, where heights are negative, to 1.0 Å beyond the interface. An optimiser of ours then relaxed on r²SCAN's forces the forms that might be lowest, and the forms and saddles of the lowest routes, aiming at 0.03 eV/Å, on 4 k-points and with a Gaussian smearing of 0.25 eV. Those runs had no spin. Hops in which atoms pass from site to site in a ring round the cell, or that take an antisite about half its width from the rest of the defect, were left out. Each relaxed hop was traced from end to end, in steps that move no atom by more than about 1 Å, so a short one may have no points but its ends and its top. No frequencies were calculated. Each energy is a single point on 27 k-points, with a search for lower electronic states, extrapolated from a smearing of 0.15 eV. There the program solves a few k-points and interpolates to the rest, and the search's trials take a coarser mesh. The other methods are such single points on r²SCAN's deciding structures, on 27 k-points, scaled to their own volume of Al3Sc: PBEsol (480 eV, lengths × 0.9961) and RPBE (480 eV, lengths × 1.0128). Lengths, charges and moments are r²SCAN's. A route is a chain of hops that carries the defect on without end, at least partly along the named direction, and its migration barrier is its highest point over that defect's lowest form. Either element could hop into the vacancy, making antisites near it (up to three in the search's starts), so the defect is any such group that lacks one Sc atom, and it travels whole. Routes that need a second vacancy are left out. The clean interface has the crystal's composition, and a strongly bound defect may mean that a real one doesn't. Each migration barrier counts from the lowest state in its own cell, so where the interface binds the mover it can have a higher one than the crystal and still carry more.", "known_errors": "In random cases without a gap, a second search, twice as hard and on another potential, changed the easiest direction's value by 0.03 eV on average (2% of the mean value), and by over 0.1 eV in 4 of 32, and the other direction's by 0.02 eV on average (1% of the mean value), and by over 0.1 eV in 3 of 32. In tests, mostly of metals' grain boundaries, a new search in a cell of about twice the area changed the easiest direction's value by 0.15 eV on average (8% of the mean value), and by over 0.1 eV in 7 of 12, and the other direction's by 0.13 eV on average (6% of the mean value), and by over 0.1 eV in 3 of 11. One ordered boundary or interface at 0 K isn't a real one, which is more disordered and has many routes. ", "lab_check": "This sort missed its lab check, of activation energies along wires' interfaces. Differences between liners or caps were off by 0.39 eV, or 128% of their measured size. Real liners and caps are often amorphous, and ours are crystals.", "clean_interface": {"method": "r²SCAN", "surface_cells_of_wire_and_partner": [1, 4], "angle_between_their_shortest_lattice_vectors_deg": 0.0, "wire_strain_percent": 0, "partner_principal_strains_percent": [-3.4, -3.4], "wire_thickness_A": 13.0, "partner_thickness_A": 8.8, "wire_atoms_in_a_full_layer": 12, "wire_atoms_added_at_the_interface": 0, "wires_outer_layers": [{"atoms": 12, "spacing_from_the_partners_first_layer_A": 1.15}], "pairs_across_the_interface": {"Al-N": {"shortest_A": 1.98, "within_2.3_A": {"pairs_per_nm2": 31.1, "mean_A": 1.98}}, "Al-Ti": {"shortest_A": 2.95, "within_3.37_A": {"pairs_per_nm2": 31.1, "mean_A": 2.96}}, "Sc-N": {"shortest_A": 2.16, "within_2.89_A": {"pairs_per_nm2": 10.4, "mean_A": 2.16}}, "Sc-Ti": {"shortest_A": 3.1, "within_3.96_A": {"pairs_per_nm2": 10.4, "mean_A": 3.1}}}, "work_of_separation_J_m2": 4.72, "work_of_parting_one_layer_within_the_wire_J_m2": 2.67, "found_by": "learned potentials' searches over translations and the number of the wire's formula units, with the lowest forms relaxed in r²SCAN. The orientation and termination were chosen, and the interface was kept sharp."}, "in_the_perfect_crystal": [{"defect": "the Sc vacancy", "searched": {"PET-MAD": {"starts": 95, "forms": 62, "paths": 66}, "r²SCAN": {"forms": 9, "paths": 3}}, "forms": [{"form": "A", "emptiest_Sc_site_before_it_was_emptied": {"neighbours_A": {"Al": [2.89, 2.89, 2.89, 2.89, 2.89, 2.89, 2.89, 2.89, 2.89, 2.89, 2.89, 2.89]}, "next_atom_beyond_those_A": 4.09, "Voronoi_volume_A3": 17.1}, "nearest_atom_to_that_site_now_A": 2.82, "over_the_lowest_form_eV": {"r²SCAN": 0.0}}, {"form": "B", "antisites": ["Al on Sc, 2.9 Å from the empty site"], "element_of_the_empty_site": "Al", "emptiest_Al_site_before_it_was_emptied": {"neighbours_A": {"Al": [2.89, 2.89, 2.89, 2.89, 2.89, 2.89, 2.89, 2.89], "Sc": [2.89, 2.89, 2.89, 2.89]}, "next_atom_beyond_those_A": 4.09, "Voronoi_volume_A3": 17.1}, "nearest_atom_to_that_site_now_A": 2.63, "over_the_lowest_form_eV": {"r²SCAN": 1.62}}, {"form": "C", "antisites": ["Al on Sc, 5.0 Å from the empty site"], "element_of_the_empty_site": "Al", "emptiest_Al_site_before_it_was_emptied": {"neighbours_A": {"Al": [2.89, 2.89, 2.89, 2.89, 2.89, 2.89, 2.89, 2.89], "Sc": [2.89, 2.89, 2.89, 2.89]}, "next_atom_beyond_those_A": 4.09, "Voronoi_volume_A3": 17.1}, "nearest_atom_to_that_site_now_A": 2.86, "over_the_lowest_form_eV": {"r²SCAN": 1.8}}, {"form": "D", "antisites": ["Al on Sc, 4.1 Å from the empty site", "Sc on Al, 2.9 Å from the empty site"], "element_of_the_empty_site": "Sc", "emptiest_Sc_site_before_it_was_emptied": {"neighbours_A": {"Al": [2.89, 2.89, 2.89, 2.89, 2.89, 2.89, 2.89, 2.89, 2.89, 2.89, 2.89, 2.89]}, "next_atom_beyond_those_A": 4.09, "Voronoi_volume_A3": 17.1}, "nearest_atom_to_that_site_now_A": 2.64, "over_the_lowest_form_eV": {"r²SCAN": 2.86}}, {"form": "E", "antisites": ["Al on Sc, 4.1 Å from the empty site", "Sc on Al, 5.0 Å from the empty site"], "element_of_the_empty_site": "Sc", "emptiest_Sc_site_before_it_was_emptied": {"neighbours_A": {"Al": [2.89, 2.89, 2.89, 2.89, 2.89, 2.89, 2.89, 2.89, 2.89, 2.89, 2.89, 2.89]}, "next_atom_beyond_those_A": 4.09, "Voronoi_volume_A3": 17.1}, "nearest_atom_to_that_site_now_A": 2.8, "over_the_lowest_form_eV": {"r²SCAN": 2.98}}, {"form": "F", "antisites": ["Al on Sc, 5.8 Å from the empty site", "Sc on Al, 2.9 Å from the empty site"], "element_of_the_empty_site": "Sc", "emptiest_Sc_site_before_it_was_emptied": {"neighbours_A": {"Al": [2.89, 2.89, 2.89, 2.89, 2.89, 2.89, 2.89, 2.89, 2.89, 2.89, 2.89, 2.89]}, "next_atom_beyond_those_A": 4.09, "Voronoi_volume_A3": 17.1}, "nearest_atom_to_that_site_now_A": 2.76, "over_the_lowest_form_eV": {"r²SCAN": 3.02}}, {"form": "G", "antisites": ["Al on Sc, 5.8 Å from the empty site", "Sc on Al, 5.0 Å from the empty site"], "element_of_the_empty_site": "Sc", "emptiest_Sc_site_before_it_was_emptied": {"neighbours_A": {"Al": [2.89, 2.89, 2.89, 2.89, 2.89, 2.89, 2.89, 2.89, 2.89, 2.89, 2.89, 2.89]}, "next_atom_beyond_those_A": 4.09, "Voronoi_volume_A3": 17.1}, "nearest_atom_to_that_site_now_A": 2.8, "over_the_lowest_form_eV": {"r²SCAN": 3.03}}, {"form": "H", "antisites": ["Al on Sc, 4.1 Å from the empty site", "Sc on Al, 2.9 Å from the empty site"], "element_of_the_empty_site": "Sc", "emptiest_Sc_site_before_it_was_emptied": {"neighbours_A": {"Al": [2.89, 2.89, 2.89, 2.89, 2.89, 2.89, 2.89, 2.89, 2.89, 2.89, 2.89, 2.89]}, "next_atom_beyond_those_A": 4.09, "Voronoi_volume_A3": 17.1}, "nearest_atom_to_that_site_now_A": 2.55, "over_the_lowest_form_eV": {"r²SCAN": 3.15}}, {"form": "I", "antisites": ["Al on Sc, 2.9 Å from the empty site", "Al on Sc, 2.9 Å from the empty site", "Sc on Al, 4.1 Å from the empty site"], "element_of_the_empty_site": "Al", "emptiest_Al_site_before_it_was_emptied": {"neighbours_A": {"Al": [2.89, 2.89, 2.89, 2.89, 2.89, 2.89, 2.89, 2.89], "Sc": [2.89, 2.89, 2.89, 2.89]}, "next_atom_beyond_those_A": 4.09, "Voronoi_volume_A3": 17.1}, "nearest_atom_to_that_site_now_A": 2.54, "over_the_lowest_form_eV": {"r²SCAN": 3.81}}], "main_hops": [{"hop": 1, "between_forms": ["A", "B"], "atoms_that_move_A": [["Al", 2.56]], "Al_at_the_top": {"neighbours_A": {"Al": [2.62, 2.62, 2.62, 2.62, 2.92, 2.92]}, "next_atom_beyond_those_A": 3.34, "Voronoi_volume_A3": 20.1}, "top_over_its_two_ends_eV": {"r²SCAN": [1.69, 0.07]}, "top_over_the_lowest_form_eV": {"r²SCAN": 1.69}}, {"hop": 2, "between_forms": ["D", "B"], "atoms_that_move_A": [["Sc", 2.65]], "Sc_at_the_top": {"neighbours_A": {"Al": [2.69, 2.69, 2.72, 2.72, 2.99, 3.11, 3.22], "Sc": [3.3]}, "next_atom_beyond_those_A": 3.64, "Voronoi_volume_A3": 21.7, "Bader_charge_e": 1.27}, "top_over_its_two_ends_eV": {"r²SCAN": [0.47, 1.71]}, "top_over_the_lowest_form_eV": {"r²SCAN": 3.33}}, {"hop": 3, "between_forms": ["I", "D"], "atoms_that_move_A": [["Al", 2.39]], "Al_at_the_top": {"neighbours_A": {"Al": [2.61, 2.62, 2.64, 2.64, 2.93, 3.19], "Sc": [2.89]}, "next_atom_beyond_those_A": 3.32, "Voronoi_volume_A3": 20.2}, "top_over_its_two_ends_eV": {"r²SCAN": [0.07, 1.02]}, "top_over_the_lowest_form_eV": {"r²SCAN": 3.88}}], "lowest_route_in_any_direction": {"hops_in_a_repeat": 6, "repeat_A": 4.09, "highest_hop": 3, "migration_barrier_eV": {"r²SCAN": 3.88, "PBEsol": 3.52, "RPBE": 3.23}}}], "at_the_interface": [{"defect": "the Sc vacancy", "searched": {"PET-MAD": {"starts": 784, "forms": 253, "paths": 691}, "r²SCAN": {"forms": 16, "paths": 12, "further_tops_looked_at": 5}}, "forms": [{"form": "A", "emptiest_Sc_site_before_it_was_emptied": {"height_A": -0.71, "neighbours_A": {"N": [2.16, 2.16, 2.16]}, "next_atom_beyond_those_A": 2.83, "Voronoi_volume_A3": 13.5}, "nearest_atom_to_that_site_now_A": 2.21, "over_the_lowest_form_eV": {"r²SCAN": 0.0}}, {"form": "B", "antisites": ["Al on Sc, 5.0 Å from the empty site"], "element_of_the_empty_site": "Al", "emptiest_Al_site_before_it_was_emptied": {"height_A": -0.53, "neighbours_A": {"N": [1.98, 1.98, 1.99]}, "next_atom_beyond_those_A": 2.8, "Voronoi_volume_A3": 12.6}, "nearest_atom_to_that_site_now_A": 2.08, "over_the_lowest_form_eV": {"r²SCAN": 0.57}}, {"form": "C", "antisites": ["Al on Sc, 5.8 Å from the empty site", "Sc on Al, 2.9 Å from the empty site"], "element_of_the_empty_site": "Sc", "emptiest_Sc_site_before_it_was_emptied": {"height_A": -0.71, "neighbours_A": {"N": [2.16, 2.16, 2.16]}, "next_atom_beyond_those_A": 2.83, "Voronoi_volume_A3": 13.5}, "nearest_atom_to_that_site_now_A": 2.22, "over_the_lowest_form_eV": {"r²SCAN": 0.62}}, {"form": "D", "antisites": ["Al on Sc, 2.9 Å from the empty site"], "element_of_the_empty_site": "Al", "emptiest_Al_site_before_it_was_emptied": {"height_A": -0.53, "neighbours_A": {"N": [1.98, 1.98, 1.99]}, "next_atom_beyond_those_A": 2.8, "Voronoi_volume_A3": 12.6}, "nearest_atom_to_that_site_now_A": 2.08, "over_the_lowest_form_eV": {"r²SCAN": 0.7}}, {"form": "E", "antisites": ["Al on Sc, 2.9 Å from the empty site"], "element_of_the_empty_site": "Al", "emptiest_Al_site_before_it_was_emptied": {"height_A": -0.53, "neighbours_A": {"N": [1.98, 1.98, 1.99]}, "next_atom_beyond_those_A": 2.8, "Voronoi_volume_A3": 12.6}, "nearest_atom_to_that_site_now_A": 2.08, "over_the_lowest_form_eV": {"r²SCAN": 0.7}}, {"form": "F", "antisites": ["Al on Sc, 4.0 Å from the empty site", "Sc on Al, 2.9 Å from the empty site"], "element_of_the_empty_site": "Sc", "emptiest_Sc_site_before_it_was_emptied": {"height_A": -2.97, "neighbours_A": {"Al": [2.89, 2.89, 2.89, 2.89, 2.89, 2.89, 2.91, 2.91, 2.91, 2.93, 2.93, 2.93]}, "next_atom_beyond_those_A": 3.94, "Voronoi_volume_A3": 17.3}, "nearest_atom_to_that_site_now_A": 2.74, "over_the_lowest_form_eV": {"r²SCAN": 1.03}}, {"form": "G", "antisites": ["Al on Sc, 4.0 Å from the empty site", "Sc on Al, 2.9 Å from the empty site"], "element_of_the_empty_site": "Sc", "emptiest_Sc_site_before_it_was_emptied": {"height_A": -2.97, "neighbours_A": {"Al": [2.89, 2.89, 2.89, 2.89, 2.89, 2.89, 2.91, 2.91, 2.91, 2.93, 2.93, 2.93]}, "next_atom_beyond_those_A": 3.94, "Voronoi_volume_A3": 17.3}, "nearest_atom_to_that_site_now_A": 2.74, "over_the_lowest_form_eV": {"r²SCAN": 1.03}}, {"form": "H", "antisites": ["Al on Sc, 4.0 Å from the empty site", "Sc on Al, 2.9 Å from the empty site"], "element_of_the_empty_site": "Sc", "emptiest_Sc_site_before_it_was_emptied": {"height_A": -0.71, "neighbours_A": {"N": [2.16, 2.16, 2.16]}, "next_atom_beyond_those_A": 2.83, "Voronoi_volume_A3": 13.5}, "nearest_atom_to_that_site_now_A": 2.2, "over_the_lowest_form_eV": {"r²SCAN": 1.13}}, {"form": "I", "antisites": ["Al on Sc, 4.0 Å from the empty site", "Sc on Al, 2.9 Å from the empty site"], "element_of_the_empty_site": "Sc", "emptiest_Sc_site_before_it_was_emptied": {"height_A": -0.71, "neighbours_A": {"N": [2.16, 2.16, 2.16]}, "next_atom_beyond_those_A": 2.83, "Voronoi_volume_A3": 13.5}, "nearest_atom_to_that_site_now_A": 2.2, "over_the_lowest_form_eV": {"r²SCAN": 1.14}}, {"form": "J", "antisites": ["Al on Sc, 2.9 Å from the empty site"], "element_of_the_empty_site": "Al", "emptiest_Al_site_before_it_was_emptied": {"height_A": -0.53, "neighbours_A": {"N": [1.98, 1.98, 1.99]}, "next_atom_beyond_those_A": 2.8, "Voronoi_volume_A3": 12.6}, "nearest_atom_to_that_site_now_A": 2.08, "over_the_lowest_form_eV": {"r²SCAN": 1.25}}, {"form": "K", "antisites": ["Al on Sc, 2.9 Å from the empty site"], "element_of_the_empty_site": "Al", "emptiest_Al_site_before_it_was_emptied": {"height_A": -0.53, "neighbours_A": {"N": [1.98, 1.98, 1.99]}, "next_atom_beyond_those_A": 2.8, "Voronoi_volume_A3": 12.6}, "nearest_atom_to_that_site_now_A": 2.07, "over_the_lowest_form_eV": {"r²SCAN": 1.26}}, {"form": "L", "antisites": ["Al on Sc, 2.8 Å from the empty site", "Al on Sc, 2.9 Å from the empty site", "Sc on Al, 4.1 Å from the empty site"], "element_of_the_empty_site": "Al", "emptiest_Al_site_before_it_was_emptied": {"height_A": -2.99, "neighbours_A": {"Sc": [2.83, 2.88, 2.89, 2.89], "Al": [2.87, 2.87, 2.9, 2.9, 2.91, 2.91, 2.99, 2.99]}, "next_atom_beyond_those_A": 3.83, "Voronoi_volume_A3": 17.3}, "nearest_atom_to_that_site_now_A": 2.69, "over_the_lowest_form_eV": {"r²SCAN": 2.04}}], "main_hops": [{"hop": 1, "between_forms": ["G", "L"], "atoms_that_move_A": [["Al", 2.58]], "Al_at_the_top": {"height_A": -2.92, "neighbours_A": {"Al": [2.58, 2.62, 2.66, 2.66, 2.96], "Sc": [2.93]}, "next_atom_beyond_those_A": 3.39, "Voronoi_volume_A3": 20.8}, "top_over_its_two_ends_eV": {"r²SCAN": [1.13, 0.12]}, "top_over_the_lowest_form_eV": {"r²SCAN": 2.16}}, {"hop": 2, "between_forms": ["G", "E"], "atoms_that_move_A": [["Sc", 2.83]], "Sc_at_the_top": {"height_A": -1.83, "neighbours_A": {"Al": [2.64, 2.7, 2.74, 2.75, 3.02, 3.11, 3.18], "N": [2.68, 2.86], "Sc": [3.31]}, "next_atom_beyond_those_A": 3.45, "Voronoi_volume_A3": 19.4}, "top_over_its_two_ends_eV": {"r²SCAN": [1.62, 1.95]}, "top_over_the_lowest_form_eV": {"r²SCAN": 2.65}}, {"hop": 3, "between_forms": ["L", "H"], "atoms_that_move_A": [["Al", 2.82]], "Al_at_the_top": {"height_A": -1.4, "neighbours_A": {"N": [2.46, 2.59, 2.97], "Al": [2.58, 2.62, 2.65, 2.71, 2.91], "Sc": [2.98]}, "next_atom_beyond_those_A": 3.31, "Voronoi_volume_A3": 17.9}, "top_over_its_two_ends_eV": {"r²SCAN": [0.7, 1.61]}, "top_over_the_lowest_form_eV": {"r²SCAN": 2.74}}, {"hop": 4, "between_forms": ["K", "H"], "atoms_that_move_A": [["Sc", 2.67]], "Sc_at_the_top": {"height_A": -0.83, "neighbours_A": {"N": [1.98]}, "next_atom_beyond_those_A": 2.45, "Voronoi_volume_A3": 15.9}, "top_over_its_two_ends_eV": {"r²SCAN": [1.5, 1.62]}, "top_over_the_lowest_form_eV": {"r²SCAN": 2.76}}], "lowest_route_along_[10-1]": {"hops_in_a_repeat": 10, "repeat_A": {"[10-1]": 2.89, "[-12-1]": 5.0}, "highest_hop": 4, "migration_barrier_eV": {"r²SCAN": 2.76, "PBEsol": 2.64, "RPBE": 2.41}}, "lowest_route_along_[-12-1]": {"hops_in_a_repeat": 10, "repeat_A": {"[10-1]": 2.89, "[-12-1]": 5.0}, "highest_hop": 4, "migration_barrier_eV": {"r²SCAN": 2.76, "PBEsol": 2.64, "RPBE": 2.41}}}], "result": {"in the perfect crystal": {"migration_barrier_eV": {"r²SCAN": 3.88, "PBEsol": 3.52, "RPBE": 3.23}}, "along [10-1]": {"migration_barrier_eV": {"r²SCAN": 2.76, "PBEsol": 2.64, "RPBE": 2.41}}, "along [-12-1]": {"migration_barrier_eV": {"r²SCAN": 2.76, "PBEsol": 2.64, "RPBE": 2.41}}, "segregation_energy_eV_negative_if_bound": {"r²SCAN": -0.48, "PBEsol": -0.26, "RPBE": -0.44}, "easiest_top_over_the_lowest_state_in_the_perfect_crystal_eV": {"r²SCAN": 2.28, "PBEsol": 2.38, "RPBE": 1.97}, "easiest_direction_less_the_perfect_crystal_eV": {"r²SCAN": -1.12, "PBEsol": -0.88, "RPBE": -0.82}, "agreement": "The methods agree on the sign. In r²SCAN, PBEsol and RPBE the migration barrier is lower along the interface. They span 0.30 eV, or 27% of the largest.", "with_the_segregation_energy_counted": {"about": "That difference plus the segregation energy is the change in the activation energy of the flux that this defect carries, while it's dilute and in equilibrium with the perfect crystal. A strongly bound one soon fills its sites, and then gains less. Another defect may carry more.", "easiest_direction_less_the_perfect_crystal_eV": {"r²SCAN": -1.6, "PBEsol": -1.14, "RPBE": -1.26}, "agreement": "The methods agree on the sign. In r²SCAN, PBEsol and RPBE that flux has a lower activation energy along the interface. They span 0.46 eV, or 29% of the largest."}, "log10_rates": {"about": "The common logarithm of (kT/h) exp(−E/kT), per second, with that migration barrier as E. The prefactor is assumed, and entropies and correlation are left out, so it may be off by a few powers of ten. It's for a defect that is already there.", "at_100_C": {"easiest direction": {"r²SCAN": -24.4, "PBEsol": -22.8, "RPBE": -19.7, "spread": 4.7}, "perfect crystal": {"r²SCAN": -39.5, "PBEsol": -34.7, "RPBE": -30.7, "spread": 8.8}}, "at_400_C": {"easiest direction": {"r²SCAN": -7.5, "PBEsol": -6.6, "RPBE": -4.9, "spread": 2.6}, "perfect crystal": {"r²SCAN": -15.9, "PBEsol": -13.2, "RPBE": -11.0, "spread": 4.9}}}}, "structures": {"of": "the Sc vacancy, at the interface, relaxed in r²SCAN", "cell_A": [[8.6688, 5.0049, 0.0], [-8.6688, 5.0049, 0.0], [2.8896, -1.6683, 21.8474]], "interface_at_z_A": 10.92, "symbols": "Al Al Al Ti Ti Ti Ti N N N N Al Al Al Ti Ti Ti Ti N N N N Al Al Al Ti Ti Ti Ti N N N N Sc Sc Sc Al Al Al Al Al Al Al Al Al Al Al Al Al Al Al N N N N Ti Ti Ti Ti N N N N Ti Ti Ti Ti N N N N Al Al Al Al Al Al Al Al Al Al Al Al Al Al Al N N N N Ti Ti Ti Ti N N N N Ti Ti Ti Ti N N N N Al Al Al Al Al Al Al Al Al Al Al Al Al Al Al N N N N Ti Ti Ti Ti N N N N Ti Ti Ti Ti N N N N Sc Sc Sc Sc Sc Sc Sc Sc Sc Sc Sc Sc Sc Sc", "lowest_form_A": [[-0.05, 3.37, 20.22], [1.44, 0.79, 20.22], [2.93, 3.37, 20.22], [7.22, -0.83, 17.76], [2.89, 1.67, 17.79], [4.33, -0.82, 17.79], [5.76, 1.67, 17.79], [5.8, -0.01, 19.09], [1.44, 2.51, 19.23], [2.85, -0.01, 19.09], [4.33, 2.54, 19.09], [-2.94, 8.37, 20.22], [-1.45, 5.79, 20.22], [0.04, 8.37, 20.22], [4.33, 4.18, 17.76], [0.0, 6.68, 17.79], [1.44, 4.18, 17.79], [2.88, 6.68, 17.79], [2.91, 4.99, 19.09], [-1.45, 7.51, 19.23], [-0.04, 4.99, 19.09], [1.44, 7.55, 19.09], [2.84, 8.37, 20.22], [4.33, 5.79, 20.22], [5.82, 8.37, 20.22], [10.11, 4.18, 17.76], [5.78, 6.68, 17.79], [7.22, 4.18, 17.79], [8.65, 6.68, 17.79], [8.69, 4.99, 19.09], [4.33, 7.51, 19.23], [5.74, 4.99, 19.09], [7.22, 7.55, 19.09], [4.33, 0.84, 20.41], [1.44, 5.84, 20.41], [7.22, 5.84, 20.41], [-0.02, 3.35, 0.84], [1.44, 0.83, 0.84], [2.89, 3.35, 0.84], [2.88, 1.67, 3.22], [1.44, 4.18, 3.22], [-0.01, 1.67, 3.22], [5.78, 0.0, 5.6], [4.33, 2.5, 5.58], [2.89, 0.01, 5.58], [-0.04, 3.36, 8.01], [1.43, 0.87, 7.94], [2.85, 3.34, 7.94], [2.92, 1.65, 10.4], [4.42, -0.75, 10.42], [5.75, 1.56, 10.42], [2.91, 0.03, 11.52], [4.32, 2.48, 11.52], [5.72, 0.04, 11.6], [1.42, 2.52, 11.36], [4.3, 0.86, 12.87], [-0.04, 3.36, 12.79], [1.43, 0.84, 12.83], [2.88, 3.36, 12.83], [2.86, 1.69, 14.07], [7.22, -0.83, 14.05], [5.78, 1.67, 14.06], [4.33, -0.83, 14.06], [4.32, 2.51, 15.31], [2.88, 0.01, 15.31], [1.44, 2.51, 15.31], [5.77, 0.01, 15.3], [2.88, 3.34, 16.56], [1.44, 0.85, 16.56], [-0.0, 3.34, 16.55], [4.33, 0.84, 16.57], [-2.91, 8.35, 0.84], [-1.45, 5.84, 0.84], [0.0, 8.35, 0.84], [-0.0, 6.68, 3.22], [-1.45, 9.18, 3.22], [-2.9, 6.68, 3.22], [2.88, 5.01, 5.58], [1.44, 7.51, 5.58], [-0.01, 5.01, 5.6], [-2.88, 8.32, 7.94], [-1.45, 5.81, 8.01], [-0.03, 8.33, 7.94], [0.01, 6.57, 10.42], [1.35, 4.26, 10.42], [2.84, 6.66, 10.4], [0.04, 5.04, 11.6], [1.44, 7.48, 11.52], [2.85, 5.04, 11.52], [-1.45, 7.5, 11.36], [1.47, 5.86, 12.88], [-2.9, 8.34, 12.83], [-1.45, 5.8, 12.79], [0.0, 8.34, 12.83], [-0.01, 6.68, 14.06], [4.33, 4.18, 14.05], [2.9, 6.69, 14.07], [1.43, 4.17, 14.06], [1.44, 7.52, 15.31], [-0.01, 5.01, 15.3], [-1.45, 7.52, 15.31], [2.89, 5.02, 15.31], [-0.01, 8.34, 16.56], [-1.45, 5.85, 16.55], [-2.89, 8.34, 16.56], [1.44, 5.85, 16.57], [2.87, 8.35, 0.84], [4.33, 5.84, 0.84], [5.78, 8.35, 0.85], [5.78, 6.68, 3.22], [4.33, 9.19, 3.22], [2.88, 6.68, 3.21], [8.66, 5.01, 5.58], [7.22, 7.52, 5.6], [5.78, 5.01, 5.58], [2.91, 8.34, 7.94], [4.34, 5.88, 7.94], [5.81, 8.37, 8.01], [5.88, 6.72, 10.42], [7.22, 4.22, 10.4], [8.56, 6.72, 10.42], [5.81, 5.03, 11.52], [7.22, 7.46, 11.6], [8.63, 5.03, 11.52], [4.35, 7.53, 11.36], [7.22, 5.81, 12.87], [2.89, 8.36, 12.83], [4.34, 5.84, 12.83], [5.81, 8.37, 12.79], [5.77, 6.69, 14.06], [10.11, 4.18, 14.05], [8.66, 6.69, 14.06], [7.22, 4.16, 14.07], [7.22, 7.51, 15.3], [5.77, 5.01, 15.31], [4.32, 7.51, 15.31], [8.66, 5.01, 15.31], [5.77, 8.35, 16.55], [4.33, 5.85, 16.56], [2.89, 8.35, 16.56], [7.22, 5.85, 16.57], [4.33, 0.84, 0.83], [-1.45, 4.18, 3.22], [1.44, 2.51, 5.58], [4.32, 0.85, 7.97], [1.44, 5.84, 0.83], [-4.34, 9.18, 3.2], [-1.45, 7.51, 5.58], [1.45, 5.85, 7.97], [-4.34, 9.18, 10.23], [7.22, 5.85, 0.83], [1.44, 9.18, 3.2], [4.33, 7.52, 5.58], [7.22, 5.83, 7.97], [1.44, 9.18, 10.23]], "top_of_the_easiest_route_A": [[-0.05, 3.37, 20.22], [1.44, 0.79, 20.22], [2.93, 3.37, 20.22], [7.22, -0.83, 17.76], [2.89, 1.67, 17.79], [4.33, -0.82, 17.79], [5.76, 1.67, 17.79], [5.8, -0.01, 19.09], [1.44, 2.51, 19.23], [2.85, -0.01, 19.09], [4.33, 2.54, 19.09], [-2.94, 8.37, 20.22], [-1.45, 5.79, 20.22], [0.04, 8.37, 20.22], [4.33, 4.18, 17.76], [0.0, 6.68, 17.79], [1.44, 4.18, 17.79], [2.88, 6.68, 17.79], [2.91, 4.99, 19.09], [-1.45, 7.51, 19.23], [-0.04, 4.99, 19.09], [1.44, 7.55, 19.09], [2.84, 8.37, 20.22], [4.33, 5.79, 20.22], [5.82, 8.37, 20.22], [10.11, 4.18, 17.76], [5.78, 6.68, 17.79], [7.22, 4.18, 17.79], [8.65, 6.68, 17.79], [8.69, 4.99, 19.09], [4.33, 7.51, 19.23], [5.74, 4.99, 19.09], [7.22, 7.55, 19.09], [4.33, 0.84, 20.41], [1.44, 5.84, 20.41], [7.22, 5.84, 20.41], [-0.04, 3.37, 0.82], [1.42, 0.84, 0.83], [2.88, 3.37, 0.84], [2.86, 1.69, 3.19], [1.41, 4.22, 3.18], [-0.05, 1.69, 3.17], [5.68, 0.07, 5.65], [4.28, 2.49, 5.63], [2.9, 0.06, 5.52], [-0.03, 3.35, 7.92], [1.4, 0.88, 7.56], [2.82, 3.26, 7.89], [4.24, 0.89, 8.18], [4.33, -0.82, 10.45], [5.72, 1.7, 10.43], [3.0, -0.07, 11.71], [4.41, 2.5, 11.59], [5.73, 0.05, 11.5], [1.36, 2.46, 11.38], [4.34, 0.88, 12.85], [-0.01, 3.34, 12.83], [1.45, 0.84, 12.83], [2.9, 3.29, 12.77], [2.88, 1.67, 14.07], [7.22, -0.82, 14.06], [5.79, 1.68, 14.07], [4.33, -0.83, 14.08], [4.33, 2.51, 15.3], [2.89, 0.0, 15.31], [1.44, 2.51, 15.31], [5.78, 0.01, 15.33], [2.88, 3.33, 16.56], [1.44, 0.85, 16.56], [0.0, 3.34, 16.56], [4.33, 0.84, 16.57], [-2.92, 8.36, 0.83], [-1.47, 5.85, 0.84], [-0.01, 8.37, 0.83], [-0.04, 6.7, 3.21], [-1.49, 9.19, 3.2], [-2.93, 6.69, 3.23], [2.84, 5.04, 5.57], [1.42, 7.58, 5.61], [-0.06, 5.07, 5.57], [-2.91, 8.31, 7.95], [-1.54, 5.91, 7.94], [0.04, 8.42, 8.02], [0.1, 6.73, 10.42], [1.42, 4.16, 10.41], [2.78, 6.71, 10.43], [0.03, 5.04, 11.53], [1.45, 7.46, 11.6], [2.83, 5.0, 11.52], [-1.41, 7.54, 11.38], [1.44, 5.8, 12.87], [-2.86, 8.37, 12.84], [-1.43, 5.85, 12.83], [0.04, 8.37, 12.8], [-0.0, 6.69, 14.06], [4.33, 4.16, 14.04], [2.89, 6.66, 14.07], [1.44, 4.14, 14.06], [1.44, 7.5, 15.31], [-0.01, 5.01, 15.31], [-1.44, 7.52, 15.31], [2.88, 5.0, 15.31], [-0.01, 8.35, 16.56], [-1.45, 5.86, 16.56], [-2.89, 8.35, 16.56], [1.44, 5.84, 16.57], [2.86, 8.36, 0.83], [4.31, 5.85, 0.84], [5.77, 8.37, 0.84], [5.74, 6.7, 3.21], [4.3, 9.19, 3.22], [2.85, 6.7, 3.21], [8.6, 5.05, 5.49], [7.15, 7.56, 5.58], [5.74, 5.02, 5.58], [2.86, 8.45, 8.02], [4.3, 5.88, 7.96], [5.7, 8.4, 7.96], [5.75, 6.66, 10.39], [7.3, 4.26, 10.4], [8.44, 6.73, 10.43], [5.8, 5.03, 11.5], [7.15, 7.52, 11.55], [8.69, 5.07, 11.49], [4.31, 7.49, 11.41], [7.2, 5.86, 12.86], [2.85, 8.33, 12.85], [4.33, 5.82, 12.84], [5.77, 8.36, 12.85], [5.76, 6.68, 14.07], [10.11, 4.18, 14.06], [8.67, 6.68, 14.06], [7.24, 4.18, 14.06], [7.22, 7.52, 15.31], [5.78, 5.01, 15.31], [4.34, 7.5, 15.33], [8.66, 5.01, 15.31], [5.77, 8.35, 16.56], [4.33, 5.84, 16.56], [2.89, 8.34, 16.56], [7.22, 5.85, 16.57], [4.31, 0.85, 0.83], [-1.48, 4.2, 3.19], [1.35, 2.6, 5.46], [-1.46, 4.23, 10.22], [1.42, 5.86, 0.82], [-4.37, 9.2, 3.2], [-1.45, 7.56, 5.58], [1.41, 5.85, 7.96], [-4.38, 9.12, 10.25], [7.2, 5.86, 0.82], [1.4, 9.19, 3.17], [4.29, 7.51, 5.59], [7.2, 5.87, 7.94], [1.99, 10.48, 10.09]]}, "run_times": ["search for forms and paths on the learned potential PET-MAD (155 atoms): 6,482 s on 16 vCPUs (Intel Xeon).", "r²SCAN relaxations of forms, paths and saddles in the DFT code, 32 runs (107 to 155 atoms): 142 to 1,135 s each on 8 vCPUs (AMD EPYC, Intel Xeon).", "search for forms and paths on the learned potential PET-MAD, 12 runs (107 to 155 atoms): 3 to 816 s each on 8 vCPUs (AMD EPYC, Intel Xeon).", "r²SCAN single point, with a search for lower electronic states, in the DFT code, 16 runs (155 atoms): 403 to 2,457 s each on 16 vCPUs (AMD EPYC, Intel Xeon, Intel Xeon 6975P-C, Intel Xeon Platinum 8375C).", "PBEsol stresses of the perfect crystal, for its lattice, in the DFT code (4 atoms): 5 s on 16 vCPUs (AMD EPYC).", "PBEsol single point, with a search for lower electronic states, in the DFT code, 3 runs (155 atoms): 323 to 800 s each on 16 vCPUs (Intel Xeon, Intel Xeon 6975P-C).", "RPBE stresses of the perfect crystal, for its lattice, in the DFT code (4 atoms): 5 s on 16 vCPUs (AMD EPYC).", "RPBE single point, with a search for lower electronic states, in the DFT code, 3 runs (155 atoms): 293 to 742 s each on 16 vCPUs (Intel Xeon, Intel Xeon 6975P-C, Intel Xeon Platinum 8488C).", "r²SCAN single point, with a search for lower electronic states, in the DFT code (156 atoms): 31 s on one H200.", "PBEsol single point, with a search for lower electronic states, in the DFT code (156 atoms): 17 s on one H200.", "RPBE single point, with a search for lower electronic states, in the DFT code (156 atoms): 18 s on one H200.", "r²SCAN single point, with a search for lower electronic states, in the DFT code, 13 runs (107 to 108 atoms): 325 to 513 s each on 8 vCPUs (AMD EPYC, Intel Xeon).", "PBEsol single point, with a search for lower electronic states, in the DFT code, 3 runs (107 to 108 atoms): 115 to 128 s each on 8 vCPUs (AMD EPYC).", "RPBE single point, with a search for lower electronic states, in the DFT code, 3 runs (107 to 108 atoms): 98 to 244 s each on 8 vCPUs (AMD EPYC)."]}